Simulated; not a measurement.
{"material": "amorphous Si₉₄Ti₆ oxynitride with 28% N", "family": "silicate, aluminate and oxynitride glasses", "design": {"Al": 0, "Mg": 0, "Sr": 0, "La": 0, "Y": 0, "Sc": 0, "Ta": 0, "Ti": 6, "nitrogen": 28}, "nominal_atomic_percent": {"Si": 34.13, "Ti": 2.18, "O": 45.86, "N": 17.83}, "method": "One small cell of this glass, which a learned potential quenched from the melt. r²SCAN in the DFT code relaxed the atoms without spin, in a cell whose volume the potential had set, and HSE06 was run on the result. A gap lies between a cell's highest filled and lowest empty levels at Γ, so tail and defect states count. The formation energy is from the elements' crystals and O₂ and N₂ molecules, with no correction. The quench is many orders of magnitude faster than any real melt's, and the glass has no hydrogen or pores, so a deposited film may be denser or lighter. This composition may crystallise, unmix or lose nitrogen when it is really melted.", "check_against_measurements": "None of these values has been checked against measurements.", "atoms_in_the_cell": {"N": 14, "O": 35, "Si": 27, "Ti": 1}, "shows_crystalline_order": false, "formation_energy_ev_per_atom": -2.301, "r2scan_gap_ev": 0.744, "hse06_gap_ev": 1.875, "relaxation": {"converged": true, "steps": 6, "energy_change_ev": -0.095, "largest_force_left_ev_per_angstrom": 0.041}, "structure_from_the_learned_potential": {"cubic_cell_side_angstrom": 10.105, "positions_angstrom": {"N": [[2.112, 8.173, 10.05], [10.015, 5.283, 4.087], [6.706, 3.003, 8.133], [5.58, 2.895, 2.139], [2.158, 1.304, 7.888], [8.621, 4.857, 9.156], [7.84, 3.703, 3.653], [5.212, 0.925, 7.182], [6.051, 9.218, 4.724], [8.123, 7.75, 9.067], [3.923, 3.544, 7.476], [9.972, 3.967, 1.614], [4.603, 5.59, 2.243], [3.588, 1.27, 5.402]], "O": [[1.857, 3.8, 9.009], [0.426, 6.647, 8.686], [8.007, 2.758, 0.923], [1.482, 4.809, 6.516], [6.44, 0.364, 2.139], [5.647, 1.345, 9.861], [1.987, 8.516, 7.385], [9.056, 9.839, 0.494], [1.441, 6.481, 2.155], [3.465, 8.036, 2.159], [4.754, 6.741, 4.804], [9.262, 6.429, 1.133], [9.865, 2.463, 9.153], [9.966, 9.8, 8.051], [2.927, 6.133, 8.203], [8.371, 9.093, 3.009], [3.94, 0.861, 1.551], [9.378, 1.342, 2.637], [7.519, 0.213, 8.449], [1.11, 0.332, 5.647], [1.303, 2.899, 4.886], [3.042, 3.363, 1.754], [1.999, 1.234, 3.142], [7.394, 6.486, 4.81], [2.718, 5.109, 4.251], [6.236, 5.343, 8.051], [4.806, 4.211, 9.977], [6.058, 7.707, 6.935], [6.183, 1.74, 4.619], [0.812, 9.078, 2.211], [5.241, 4.212, 4.469], [1.654, 1.582, 0.503], [8.296, 4.582, 6.311], [6.085, 7.869, 2.412], [5.238, 7.282, 0.045]], "Si": [[5.284, 0.632, 5.429], [4.503, 4.063, 1.467], [1.336, 4.539, 4.904], [9.485, 9.869, 2.077], [0.108, 5.571, 2.251], [3.672, 1.797, 7.075], [1.992, 1.41, 4.749], [4.788, 7.23, 1.655], [1.906, 7.407, 8.644], [8.352, 5.081, 4.706], [1.278, 9.986, 7.239], [4.278, 5.439, 3.956], [7.682, 4.374, 7.798], [6.363, 1.324, 8.396], [5.464, 1.361, 1.363], [5.279, 3.962, 8.455], [8.814, 2.876, 2.393], [6.199, 3.114, 3.734], [2.63, 1.769, 1.772], [6.112, 7.508, 5.3], [9.192, 6.465, 9.579], [9.173, 3.557, 0.068], [8.733, 9.421, 9.062], [1.908, 7.978, 1.548], [6.738, 9.191, 3.091], [1.389, 2.237, 9.148], [2.515, 4.617, 7.761]], "Ti": [[6.314, 7.236, 8.665]]}}, "structure_relaxed_by_dft": {"cubic_cell_side_angstrom": 10.105, "positions_angstrom": {"N": [[2.036, 8.189, 10.044], [10.014, 5.284, 4.092], [6.712, 3.002, 8.143], [5.583, 2.907, 2.132], [2.154, 1.304, 7.878], [8.624, 4.844, 9.178], [7.844, 3.701, 3.659], [5.215, 0.931, 7.178], [6.046, 9.213, 4.718], [8.112, 7.75, 9.079], [3.917, 3.549, 7.487], [9.969, 3.974, 1.622], [4.581, 5.607, 2.254], [3.587, 1.283, 5.404]], "O": [[1.832, 3.804, 9.017], [0.392, 6.649, 8.65], [8.023, 2.721, 0.944], [1.459, 4.786, 6.53], [6.427, 0.362, 2.144], [5.659, 1.342, 9.854], [1.979, 8.51, 7.357], [9.071, 9.826, 0.495], [1.473, 6.463, 2.149], [3.473, 8.066, 2.131], [4.745, 6.749, 4.818], [9.301, 6.439, 1.131], [9.852, 2.442, 9.168], [9.984, 9.795, 8.052], [2.897, 6.134, 8.22], [8.36, 9.073, 2.999], [3.946, 0.872, 1.535], [9.378, 1.329, 2.651], [7.539, 0.215, 8.441], [1.107, 0.332, 5.635], [1.31, 2.906, 4.876], [3.052, 3.372, 1.721], [2.012, 1.244, 3.135], [7.373, 6.462, 4.832], [2.732, 5.085, 4.284], [6.249, 5.346, 8.036], [4.834, 4.24, 9.973], [6.047, 7.734, 6.941], [6.169, 1.747, 4.607], [0.803, 9.061, 2.237], [5.25, 4.221, 4.464], [1.66, 1.586, 0.49], [8.309, 4.569, 6.322], [6.091, 7.866, 2.402], [5.236, 7.254, 0.032]], "Si": [[5.278, 0.635, 5.421], [4.506, 4.088, 1.464], [1.335, 4.543, 4.92], [9.489, 9.852, 2.087], [0.135, 5.573, 2.248], [3.667, 1.802, 7.074], [1.992, 1.415, 4.74], [4.786, 7.238, 1.648], [1.873, 7.425, 8.636], [8.358, 5.068, 4.715], [1.285, 9.979, 7.222], [4.279, 5.447, 3.972], [7.697, 4.366, 7.808], [6.371, 1.313, 8.396], [5.467, 1.37, 1.358], [5.284, 3.966, 8.448], [8.831, 2.868, 2.407], [6.193, 3.118, 3.726], [2.638, 1.783, 1.753], [6.101, 7.512, 5.309], [9.201, 6.456, 9.592], [9.165, 3.537, 0.087], [8.757, 9.433, 9.063], [1.903, 7.979, 1.542], [6.737, 9.191, 3.082], [1.38, 2.237, 9.14], [2.495, 4.627, 7.778]], "Ti": [[6.33, 7.227, 8.661]]}}, "run_times": ["a learned potential's quench at 7 K/ps in LAMMPS, 4 melts to a run, 4 runs (397 to 402 atoms): 3,473 to 4,824 s each on 4 vCPUs (AMD EPYC, Intel Xeon).", "a learned potential's quench of 6 small cells in LAMMPS (80 atoms): 274 s on 4 vCPUs (AMD EPYC).", "r²SCAN relaxation, 6 runs (77 to 80 atoms): 13 to 149 s each on 16 vCPUs (AMD EPYC, Intel Xeon).", "r²SCAN single point, 6 runs (77 to 80 atoms): 5 to 17 s each on 16 vCPUs (AMD EPYC, Intel Xeon).", "HSE06 single point, 6 runs (77 to 80 atoms): 14 to 26 s each on 16 vCPUs (AMD EPYC, Intel Xeon)."]}